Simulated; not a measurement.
{"formula": "Y2PtSi3", "space_group": "P6/mmm", "property": "Bader charges", "method": {"name": "r²SCAN, with Bader's analysis of the density", "program": "our DFT code", "known_error": "In our tests on over 100 crystals, our DFT code's and VASP's mean charges of an element differed by 0.01 e in the median, and by about 0.3 e at most, in perchlorates, where our DFT code's match a calculation with all the electrons."}, "notes": ["Sites are numbered by element in the order of the structure's list, and are given only where an element's atoms differ by 0.05 e or more.", "A Bader charge is not an oxidation state: in a salt it's usually smaller, and in an alloy it also counts how the atoms share the space.", "Our own script averages the atoms' charges, and gives any maximum of the density on a bond between two like atoms of a non-metal or metalloid to those atoms.", "Electrons between the atoms, as in an electride, count as an atom's unless the density has a maximum there.", "The values leave out spin–orbit coupling."], "caution": "The crystal's structure or ground state is in some doubt; see the notes after the results.", "values": {"mean_charges_e": {"Y": 1.75, "Pt": -2.22, "Si": -0.43}, "charges_of_unlike_sites_e": {"Y1": 1.63, "Y2": 1.79}, "mean_basin_volumes_Å3": {"Y": 15.3, "Pt": 27.9, "Si": 19.5}}, "structure": {"cell": {"a": 8.098, "c": 4.12}, "sites": [["Y", "1a", 0, 0, 0], ["Y", "3f", 0.5, 0, 0], ["Pt", "2d", "1/3", "2/3", 0.5], ["Si", "6m", 0.166, 0.332, 0.5]], "relaxed_in": "r²SCAN", "starting_structure": "a guess, made by putting other elements into another crystal's structure, and relaxing or resizing it with learned potentials"}, "ground_state": {"method": "r²SCAN", "program": "our DFT code", "energy_above_hull_meV_per_atom": 0, "magnetic_order": "none"}, "notes_on_the_results": {"notes": ["The remaining notes are on the crystal's structure and ground state.", "Learned potentials relaxed some other structures of this formula and put them higher, and DFT didn't calculate them, so one may still be lower."]}, "run_times": {"this_property": ["Our DFT code, r²SCAN single point with Bader charges (12 atoms, 432 k-points): 35 s on 4 vCPUs (AMD EPYC)."]}}